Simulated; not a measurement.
{"formula": "Ba3Al4O9", "space_group": "P-1", "property": "band gap", "method": {"name": "HSE06, without phonons or spin–orbit coupling, but for the values that name the coupling", "program": "dft"}, "notes": ["HSE06's band edges were sought on its k-mesh, at points where the ground state's bands lie at or near their edges, and where its own levels pointed to a narrower gap. So a place that symmetry doesn't fix is usually taken from those bands, and is only rough.", "Coordinates of k are in the reciprocal axes of the conventional cell."], "structure": {"cell": {"a": 6.934, "b": 8.154, "c": 9.764, "alpha": 85.05, "beta": 73.61, "gamma": 73.7}, "sites": [["Ba", "2i", 0.0485, 0.0545, 0.1945], ["Ba", "2i", 0.1764, 0.5607, 0.1523], ["Ba", "2i", 0.3032, 0.2176, 0.4627], ["Al", "2i", 0.2607, 0.7221, 0.433], ["Al", "2i", 0.3338, 0.5581, 0.7323], ["Al", "2i", 0.414, 0.1848, 0.8057], ["Al", "2i", 0.4339, 0.8225, 0.9112], ["O", "2i", 0.0386, 0.7902, 0.371], ["O", "2i", 0.2044, 0.6995, 0.6196], ["O", "2i", 0.2317, 0.382, 0.7913], ["O", "2i", 0.2809, 0.0292, 0.8796], ["O", "2i", 0.2953, 0.6813, 0.8825], ["O", "2i", 0.3101, 0.2308, 0.1939], ["O", "2i", 0.3985, 0.5183, 0.3546], ["O", "2i", 0.4162, 0.7982, 0.0947], ["O", "2i", 0.4236, 0.8656, 0.3731]], "relaxed_in": "r²SCAN", "starting_structure": "a guess, made by putting other elements into another crystal's structure, and relaxing or resizing it with learned potentials"}, "values": {"band_gap_eV": 5.42, "gap_type": "indirect", "valence_top_at": "near k = (0.45, 0.31, −0.06)", "conduction_bottom_at": "Γ", "least_direct_gap_eV": 5.53, "least_direct_gap_at": "Γ", "band_gap_with_spin_orbit_eV": 5.41}, "ground_state": {"method": "r²SCAN", "program": "dft", "energy_above_hull_meV_per_atom": 0, "band_gap_eV": 4.42, "magnetic_order": "none"}, "notes_on_the_results": {"notes": ["The gap with spin–orbit coupling is HSE06's, less the 0.01 eV that the coupling takes from the gap in r²SCAN on this structure."], "on_the_method": {"known_error": "In our tests on crystals other than halides to which it gave 4 to 6 eV, HSE06 missed 14 measured band gaps by 0.4 eV on average, nearly always too narrow, and 28 edges of absorption by as much, either way."}}, "run_times": {"this_property": ["HSE06 single point with band energies (32 atoms, 12 k-points, bands at 1 k-point): 20 s on 16 vCPUs (AMD EPYC).", "r²SCAN+SOC single point with band energies (32 atoms, 24 k-points, with a search for the band edges over many further k-points): 42 s on 16 vCPUs (AMD EPYC).", "Together these used 17 vCPU-minutes.", "Of these, the runs added for a study of the band edges with spin–orbit coupling (methods run: r²SCAN+SOC) used 11 vCPU-minutes.", "A calculation may also rest on runs that weren't added for it."]}}